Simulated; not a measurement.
{"formula": "BaIn2As2", "space_group": "P2_1/m", "property": "band gap", "method": {"name": "HSE06, without phonons or spin–orbit coupling, but for the values that name the coupling", "program": "dft", "known_error": "In our tests on 27 semiconductors to which it gave under 1 eV, HSE06 missed the measured gap by 0.2 eV on average."}, "notes": ["Coordinates of k are in the reciprocal axes of the conventional cell."], "structure": {"cell": {"a": 10.168, "b": 4.316, "c": 13.358, "beta": 95.18}, "sites": [["Ba", "2e", 0.0525, 0.25, 0.3419], ["Ba", "2e", 0.6525, 0.25, 0.9075], ["In", "2e", 0.0484, 0.25, 0.9027], ["In", "2e", 0.2628, 0.25, 0.7818], ["In", "2e", 0.4596, 0.25, 0.3364], ["In", "2e", 0.6868, 0.25, 0.467], ["As", "2e", 0.1156, 0.25, 0.104], ["As", "2e", 0.1707, 0.25, 0.5857], ["As", "2e", 0.5854, 0.25, 0.1609], ["As", "2e", 0.7018, 0.25, 0.6679]], "relaxed_in": "r²SCAN+rVV10", "starting_structure": "a guess, made by putting other elements into another crystal's structure, and relaxing or resizing it with learned potentials"}, "values": {"band_gap_eV": 0.6, "gap_type": "direct", "valence_top_at": "zone-boundary point k = (0.5, 0, −0.5)", "conduction_bottom_at": "zone-boundary point k = (0.5, 0, −0.5)", "least_direct_gap_eV": 0.6, "band_gap_with_spin_orbit_eV": 0.59}, "ground_state": {"method": "r²SCAN+rVV10", "program": "dft", "energy_above_hull_meV_per_atom": 0, "band_gap_eV": 0.4, "magnetic_order": "none"}, "notes_on_the_results": {"notes": ["The gap with spin–orbit coupling is HSE06's, less the 0.01 eV that the coupling takes from the gap in r²SCAN on this structure."]}, "run_times": {"this_property": ["HSE06 single point with band energies (20 atoms, 30 k-points, bands at 5 k-points): 59 s on 32 vCPUs (Intel Xeon).", "r²SCAN single point (20 atoms, 20 k-points): 35 s on 4 vCPUs (Intel Xeon).", "r²SCAN single point (20 atoms, 72 k-points): 45 s on 16 vCPUs (Intel Xeon).", "r²SCAN single point with band energies, 3 runs (20 atoms, 48 k-points): from 9 s (bands at 17 k-points) to 23 s (bands at 10 k-points) on 16 vCPUs, summing to 51 s.", "r²SCAN+SOC single point with band energies (20 atoms, 30 k-points, with a search for the band edges over many further k-points): 1.9 min on 16 vCPUs (Intel Xeon).", "Together these used 90 vCPU-minutes.", "Of these, the runs added for a study of the band edges with spin–orbit coupling (methods run: r²SCAN, r²SCAN+SOC) used 59 vCPU-minutes.", "A calculation may also rest on runs that weren't added for it."]}}